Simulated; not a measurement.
{"formula": "Ca4PbPo5", "space_group": "I4/mmm", "property": "band gap", "method": {"name": "HSE06, without phonons or spin–orbit coupling, but for the values that name the coupling", "program": "dft", "known_error": "In our tests on 56 compounds of Tl, Pb or Bi, HSE06 without spin–orbit coupling missed the measured gap by 0.5 eV on average, and was usually too wide."}, "notes": ["The change that spin–orbit coupling makes to the gap is from HSE06 made self-consistent with it.", "The gap with the coupling is the one to compare with measurement.", "In our tests on 16 gaps under 4 eV, HSE06 with the coupling was 0.2 eV narrower than measured on average, and it can be 1 eV narrower in an ionic crystal.", "Coordinates of k are in the reciprocal axes of the conventional cell.", "The remaining notes are on the crystal's structure and ground state.", "Nearly all the compounds of Po from which the hull is built are copies of like elements' compounds, so a missing competing phase is likelier than usual.", "The ground state's two gaps alone don't show whether spin–orbit coupling has inverted the bands."], "caution": "Some of these results are doubtful; see the notes after them.", "values": {"band_gap_eV": 1.3, "gap_type": "direct", "valence_top_at": "zone-boundary point k = (0.5, 0, 0.5)", "conduction_bottom_at": "zone-boundary point k = (0.5, 0, 0.5)", "least_direct_gap_eV": 1.3, "band_gap_with_spin_orbit_eV": 0.25, "gap_type_with_spin_orbit": "indirect", "least_direct_gap_with_spin_orbit_eV": 0.38}, "structure": {"cell": {"a": 4.617, "c": 32.703}, "sites": [["Ca", "4e", 0, 0, 0.2008], ["Ca", "4e", 0, 0, 0.3996], ["Pb", "2a", 0, 0, 0], ["Po", "2b", 0, 0, 0.5], ["Po", "4e", 0, 0, 0.1011], ["Po", "4e", 0, 0, 0.2999]], "relaxed_in": "r²SCAN+rVV10", "starting_structure": "a guess, made by putting other elements into another crystal's structure, with its cell estimated from like compounds, by learned potentials and a fit to DFT's volumes"}, "ground_state": {"method": "r²SCAN+rVV10", "program": "dft", "energy_above_hull_meV_per_atom": 8, "band_gap_eV": 1.18, "band_gap_with_spin_orbit_eV": 0.16, "magnetic_order": "none"}, "notes_on_the_results": {"notes": ["In so narrow a gap the coupling may have inverted the bands, which this calculation doesn't check."]}, "run_times": {"this_property": ["HSE06 single point with band energies, 2 runs (10 atoms, bands at 3 k-points): 16 s (25 k-points) and 2.1 min (49 k-points) on 16 vCPUs.", "HSE06+SOC single point with band energies, 3 runs (10 atoms, 49 k-points): from 6.5 min (bands at 1 k-point) to 59 min (bands at 5 k-points) on 16 vCPUs, summing to 76 min.", "Together these used 21 vCPU-hours."]}}